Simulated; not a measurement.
{"formula": "Cu3SnO4", "space_group": "I-42m", "property": "magnetic ordering temperature, exchange couplings and magnons", "method": {"name": "r²SCAN linear response, with a classical Monte Carlo", "program": "The DFT code and UppASD 6.0.2"}, "notes": ["These values belong to the calculated collinear order, which may well not be the real one, and another order would have others.", "The spins are turned slightly, with all the electrons free to relax, and the energy is mapped on E = −Σ J e·e over pairs of unit vectors, so a positive J favours parallel spins.", "The response leaves out the U with which the crystal was relaxed.", "The Curie–Weiss temperature is much rougher than an ordering temperature, and can have the wrong sign where couplings compete.", "A coupling's neighbours are the number of such pairs that an atom of its first site has, on average.", "An element's sites are numbered as they come in the structure.", "The values leave out spin–orbit coupling.", "The remaining notes are on the crystal's structure and ground state.", "r²SCAN+U can choose the wrong magnetic order, or give one to a crystal that really has none."], "caution": "Some of these results are doubtful; see the notes after them.", "values": {"curie_temperature_K": 109, "mean_field_temperature_K": 123, "curie_weiss_temperature_K": 123, "model_keeps_the_order": true, "magnon_bandwidth_meV": 77, "spin_wave_stiffness_meV_Å2": 504, "exchange_stiffness_pJ_per_m": 2.1, "mean_spins_with_what_they_induce_μB": {"Cu1": 1.05}, "chief_couplings": [{"pair": "Cu1–Cu1", "distance_Å": 4.77, "neighbours": 4, "J_meV": 1.01}, {"pair": "Cu1–Cu1", "distance_Å": 5.62, "neighbours": 8, "J_meV": 1.76}, {"pair": "Cu1–Cu1", "distance_Å": 6.75, "neighbours": 4, "J_meV": 1.85}, {"pair": "Cu1–Cu1", "distance_Å": 8.78, "neighbours": 16, "J_meV": 0.22}, {"pair": "Cu1–Cu1", "distance_Å": 8.99, "neighbours": 2, "J_meV": -0.15}, {"pair": "Cu1–Cu1", "distance_Å": 10.67, "neighbours": 8, "J_meV": 0.09}, {"pair": "Cu1–Cu1", "distance_Å": 11.07, "neighbours": 8, "J_meV": 0.13}]}, "structure": {"cell": {"a": 4.77, "c": 8.992}, "sites": [["Cu", "2a", 0, 0, 0], ["Cu", "4d", 0, 0.5, 0.25], ["Sn", "2b", 0, 0, 0.5], ["O", "8i", 0.2522, 0.2522, 0.1164]], "relaxed_in": "r²SCAN+U (U = 3 eV on Cu)", "starting_structure": "a guess, made by putting other elements into a known structure and scaling its cell"}, "ground_state": {"method": "r²SCAN+U", "program": "dft", "energy_above_hull_meV_per_atom": 272, "magnetic_order": "ferromagnetic", "kind_of_order_is_decided_in_this_method": false}, "notes_on_the_results": {"notes": ["An oxide or a halide without a gap is often a false metal, whose couplings can be far from the real crystal's.", "In this calculation it is a metal. The moment on Cu2 (0.23 μB) counts as induced, and not as a spin. Induced moments are by Hirshfeld's partitioning.", "All of one atom's couplings add up to: Cu1 +31.8 meV. The model fades them out between 12 and 24 Å, and each sum is of the faded ones, though the chief couplings are given whole.", "In the model this order is stable against every small turn, so no spiral, canting or other order lies lower.", "Moments this small change their size as they turn, which the model leaves out, so the temperatures may be wrong by a factor of two or more.", "The magnons are from linear spin-wave theory without anisotropy. Their stiffness is the geometric mean of three principal values that run from 420 to 560 meV Å². The higher magnons would be broadened by the electrons' spin flips. The model holds these small moments at a fixed size, so its magnons may be far off.", "The response is on a k-mesh of 864 points, with a smearing of 0.1 eV.", "A metal's distant couplings converge slowly. In our test on 142 metals of up to 16 atoms, by the force theorem, a k-mesh 1.5 times as fine, with the couplings faded out by 36 Å, changed the mean-field temperature by a median 1%. It changed those stiffnesses and magnon speeds that we would give as values by a median 3%, and one in ten by over 14%, and it reversed the order's stability against small turns in 9 of the metals.", "The remaining notes are on the crystal's structure and ground state.", "The magnetic order is undecided, since the lowest states are too close to rank with confidence.", "The crystal comes out as a metal with its U, which suits insulators: a U favours moments, and an order of charges or orbitals that would open a gap can be missed."]}, "run_times": {"this_property": ["r²SCAN single point (8 atoms, 128 k-points, spin-polarised, light settings): 15 s on 4 vCPUs (AMD EPYC).", "r²SCAN single point with exchange couplings (8 atoms, 864 k-points, spin-polarised): 5.6 min on 4 vCPUs (Intel Xeon).", "UppASD, classical Heisenberg Monte Carlo temperature scan with the model's ground state and spin waves (1 spin and 286 couplings per cell, supercells of some thousands of spins): 4.8 min on 2 vCPUs (AMD EPYC).", "Together these used 33 vCPU-minutes."]}}